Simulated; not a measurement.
{"material": "amorphous Si₄₈Sr₂₉Ta₂₃ oxynitride with 32% N", "family": "silicate, aluminate and oxynitride glasses", "design": {"Al": 0, "Mg": 0, "Sr": 29, "La": 0, "Y": 0, "Sc": 0, "Ta": 23, "Ti": 0, "nitrogen": 32}, "nominal_atomic_percent": {"Si": 18.65, "Sr": 11.27, "Ta": 8.94, "O": 41.58, "N": 19.56}, "method": "One small cell of this glass, which a learned potential quenched from the melt. r²SCAN in the DFT code relaxed the atoms without spin, in a cell whose volume the potential had set, and HSE06 was run on the result. A gap lies between a cell's highest filled and lowest empty levels at Γ, so tail and defect states count. The formation energy is from the elements' crystals and O₂ and N₂ molecules, with no correction. The quench is many orders of magnitude faster than any real melt's, and the glass has no hydrogen or pores, so a deposited film may be denser or lighter. This composition may crystallise, unmix or lose nitrogen when it is really melted.", "check_against_measurements": "None of these values has been checked against measurements.", "atoms_in_the_cell": {"N": 17, "O": 33, "Si": 16, "Sr": 9, "Ta": 7}, "shows_crystalline_order": false, "formation_energy_ev_per_atom": -2.358, "r2scan_gap_ev": 3.052, "hse06_gap_ev": 3.932, "relaxation": {"converged": true, "steps": 10, "energy_change_ev": -0.321, "largest_force_left_ev_per_angstrom": 0.068}, "structure_from_the_learned_potential": {"cubic_cell_side_angstrom": 10.634, "positions_angstrom": {"N": [[1.211, 6.16, 5.015], [5.431, 5.426, 9.567], [3.649, 5.041, 6.713], [2.367, 3.334, 2.366], [7.968, 0.606, 10.435], [6.682, 6.666, 3.027], [5.305, 10.243, 6.109], [5.937, 1.099, 8.954], [10.018, 3.549, 5.012], [2.976, 7.72, 7.132], [9.715, 10.565, 2.098], [6.618, 8.909, 0.778], [3.868, 5.578, 3.566], [0.657, 0.907, 4.927], [9.648, 6.075, 3.947], [7.293, 3.452, 10.27], [4.321, 9.561, 8.96]], "O": [[2.126, 2.905, 6.122], [3.275, 7.101, 9.778], [10.487, 10.041, 7.742], [3.447, 5.08, 0.789], [0.822, 3.814, 10.496], [5.234, 6.971, 5.203], [4.815, 2.026, 2.01], [0.69, 8.221, 2.895], [8.378, 2.173, 8.071], [3.142, 8.343, 4.48], [9.911, 9.307, 10.314], [2.75, 3.272, 8.617], [3.253, 1.427, 4.154], [8.762, 8.001, 2.376], [0.049, 1.185, 10.509], [7.429, 6.105, 0.574], [10.099, 2.807, 2.257], [10.047, 5.399, 6.917], [4.925, 7.105, 1.143], [10.07, 7.457, 8.388], [1.588, 8.79, 9.259], [1.468, 5.882, 2.288], [4.619, 2.406, 6.948], [7.206, 8.719, 8.52], [8.17, 7.059, 6.266], [4.723, 9.938, 3.045], [7.952, 5.739, 8.581], [2.341, 0.997, 1.559], [2.675, 0.486, 6.682], [6.392, 4.509, 4.456], [6.905, 9.006, 4.285], [9.535, 8.961, 4.487], [8.091, 1.597, 4.224]], "Si": [[9.515, 0.108, 0.405], [5.507, 5.776, 3.97], [3.089, 8.379, 8.679], [7.479, 1.958, 9.415], [6.574, 7.326, 1.404], [2.184, 1.441, 5.392], [4.36, 6.166, 10.587], [7.06, 5.09, 9.897], [10.618, 8.965, 8.902], [3.352, 3.451, 7.118], [2.852, 4.963, 2.363], [9.005, 6.495, 7.572], [0.605, 6.626, 3.451], [10.38, 5.159, 5.281], [9.861, 9.094, 2.856], [3.325, 1.919, 2.58]], "Sr": [[1.044, 9.164, 5.798], [5.788, 6.968, 7.592], [8.068, 4.42, 2.459], [1.535, 5.456, 8.816], [2.902, 9.063, 1.772], [4.596, 2.983, 10.345], [6.822, 0.366, 2.398], [6.966, 2.689, 6.079], [0.156, 1.802, 7.987]], "Ta": [[3.125, 6.476, 5.609], [4.529, 0.424, 7.573], [0.928, 2.514, 1.097], [8.14, 7.529, 4.256], [9.912, 1.954, 4.048], [4.985, 9.063, 4.64], [6.479, 9.818, 9.741]]}}, "structure_relaxed_by_dft": {"cubic_cell_side_angstrom": 10.634, "positions_angstrom": {"N": [[1.232, 6.116, 4.977], [5.438, 5.509, 9.533], [3.497, 5.017, 6.719], [2.419, 3.301, 2.311], [7.993, 0.665, 10.434], [6.688, 6.666, 3.028], [5.273, 10.164, 6.188], [5.972, 1.152, 8.889], [9.996, 3.524, 4.992], [2.903, 7.704, 7.171], [9.675, 10.573, 2.101], [6.604, 8.973, 0.814], [3.882, 5.544, 3.569], [0.67, 0.875, 4.863], [9.636, 6.053, 3.939], [7.25, 3.497, 10.268], [4.297, 9.559, 8.944]], "O": [[2.086, 2.881, 6.079], [3.265, 7.122, 9.824], [10.465, 10.032, 7.762], [3.492, 5.095, 0.779], [0.853, 3.784, 10.525], [5.191, 6.97, 5.224], [4.865, 1.98, 1.984], [0.611, 8.169, 2.819], [8.42, 2.26, 8.08], [3.111, 8.364, 4.454], [9.868, 9.289, 10.328], [2.744, 3.178, 8.586], [3.279, 1.416, 4.145], [8.636, 7.993, 2.358], [0.078, 1.157, 10.52], [7.461, 6.139, 0.549], [10.1, 2.802, 2.251], [10.063, 5.397, 6.892], [4.99, 7.128, 1.147], [10.069, 7.452, 8.376], [1.553, 8.796, 9.3], [1.479, 5.851, 2.266], [4.612, 2.418, 6.878], [7.274, 8.777, 8.607], [8.181, 7.071, 6.279], [4.755, 9.936, 3.084], [7.952, 5.744, 8.551], [2.373, 0.955, 1.573], [2.688, 0.48, 6.657], [6.43, 4.575, 4.521], [6.862, 8.947, 4.421], [9.486, 8.949, 4.42], [8.105, 1.531, 4.257]], "Si": [[9.523, 0.112, 0.401], [5.504, 5.784, 3.982], [3.047, 8.393, 8.711], [7.503, 2.012, 9.399], [6.655, 7.376, 1.417], [2.184, 1.416, 5.36], [4.393, 6.214, 10.604], [7.056, 5.13, 9.883], [10.586, 8.958, 8.918], [3.315, 3.39, 7.078], [2.882, 4.943, 2.349], [9.021, 6.483, 7.565], [0.593, 6.588, 3.419], [10.393, 5.135, 5.26], [9.795, 9.07, 2.789], [3.372, 1.884, 2.564]], "Sr": [[0.992, 9.165, 5.799], [5.824, 7.175, 7.616], [8.081, 4.458, 2.443], [1.649, 5.414, 8.832], [2.923, 9.056, 1.817], [4.623, 2.993, 10.33], [6.836, 0.362, 2.457], [7.011, 2.727, 6.078], [0.154, 1.78, 7.952]], "Ta": [[3.112, 6.474, 5.64], [4.528, 0.444, 7.6], [0.943, 2.482, 1.112], [8.105, 7.52, 4.286], [9.91, 1.919, 4.034], [4.922, 9.058, 4.671], [6.521, 9.88, 9.785]]}}, "run_times": ["a learned potential's quench at 7 K/ps in LAMMPS, 4 melts to a run, 4 runs (399 to 401 atoms): 3,568 to 4,222 s each on 4 vCPUs (AMD EPYC).", "a learned potential's quench of 6 small cells in LAMMPS (77 atoms): 264 s on 4 vCPUs (AMD EPYC).", "r²SCAN relaxation, 6 runs (77 to 82 atoms): 49 to 181 s each on 16 vCPUs (AMD EPYC, Intel Xeon).", "r²SCAN single point, 6 runs (77 to 82 atoms): 7 to 11 s each on 16 vCPUs (AMD EPYC).", "HSE06 single point, 6 runs (77 to 82 atoms): 13 to 23 s each on 16 vCPUs (AMD EPYC)."]}